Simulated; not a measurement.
{"reaction": "TaH2(CH3O)3 + SiH4 → TaH3(CH3O)2 + SiH3OCH3", "what": "Exchange of ligands in the gas: CH3O on Ta changes places with H on the Si of SiH4.", "about": "One reaction of two uncharged molecules in the gas. The first is a precursor for atomic layer or chemical vapour deposition, a fragment of one or the product of its earlier exchanges, and the other a co-reactant, etchant, by-product or radical that it may meet. Such reactions run where doses overlap, and are only analogues of those on a surface. The reaction was listed by rule, so the same pair may react faster in another way, and its molecules may never have been made. Each is taken as a monomer, though some, such as BH3 and many of Al's, dimerise. Formulas show which atoms are joined, and no multiple bonds.", "method": {"program": "PySCF 2.15.1, in Gaussian basis sets with density fitting. Elements beyond Kr have scalar-relativistic core potentials, and lighter ones no relativity.", "search": "The learned potential OrbMol-v2 searched each molecule's shapes, conformers and spins. It sought the path from random guesses with the bonds half made, and by drawing the free molecules together, and followed each saddle down on both sides. Isomers of one complex are taken to interconvert freely.", "structures": "The lowest few forms of each molecule and the lowest path's saddles were relaxed in ωB97X-D3(BJ), in def2-TZVP with def2-SVP on C and H. So were that path's intermediates, and the reactants' complex and the deepest one where the potential binds them by over 34 kJ/mol, in one whole spin. That functional also gave the harmonic vibrations (by finite differences), the dipoles, the Mayer bond orders and the Hirshfeld charges, whose free atoms are spherical, spin-restricted Hartree–Fock ones.", "energies": "Single points on those structures in def2-TZVPD, with no counterpoise correction. ωB97M-V is the main method, and each molecule has the spin that is lowest in it. Open shells are unrestricted, and so is a singlet saddle, pair's complex or molecule with a partly filled d shell, where ωB97X-D3(BJ) finds that lower. Those states were tested for stability only in that functional, from which the others start. The d⁰ molecules of Cr, Ru and Os were tested too, unless a doubt says otherwise, but are taken as open shells only where all four functionals prefer that by 8 kJ/mol or more, since exact exchange favours it. Other singlet molecules are restricted and untested. r²SCAN has no exact exchange, and usually puts barriers too low. Spin–orbit coupling is left out, but for the levels of free O, OH and halogen atoms, which are from separate first-order PBE0 runs in our DFT code.", "CCSD(T)": "On restricted Hartree–Fock orbitals with a frozen core, in def2-TZVPP, plus MP2's change on going to def2-QZVPP. It isn't extrapolated to a complete basis. Transition metals' outer s and p shells, and the d shells of Ga to Br and In to I, are correlated in these valence bases with no counterpoise correction, which overbinds their saddles and complexes (by up to 26 kJ/mol, or 39%, in a few tests in MP2).", "thermal_terms": "Ideal gases at 1 bar, of rigid rotors with unscaled harmonic vibrations, each in one conformer. The entropy of modes under about 100 cm⁻¹ is damped by Grimme's formula. All the methods share these terms."}, "known_errors": ["Against measurements on small molecules, ωB97M-V missed three of our five marks. Its reaction enthalpies are off by 7 kJ/mol on average (8%) in 27 cases with no transition metal, which passed, and by 20 (24%) in 14 with one, which missed. Its 16 rates of abstraction are off threefold on average, which passed. Its 12 other rates are off twentyfold, and their changes between like cases by 106%, which missed. The worst are its only two of transition metals: Ti(NMe2)4 with NH3 is ten million times too slow, for no known reason, and Fe(CO)4 with H2, which changes spin, 20,000 times too fast. Its 20 activation energies are off by 7 kJ/mol (42%), which missed. In that order CCSD(T), which lacks that Ti case, is off by 6%, 16%, elevenfold, eightfold and 21%. Four more cases have no calculated rate. Nearly all the rates are of silanes and germanes, and none is of Mo, W, Ru, Rh or Ir, nor of an exchange between centres, a silylation, an addition to an oxo or a transfer of O.", "In 47 random cases with a rate, most of them small, a separate search from other random starts gave one over ten times higher in 1 (2%), by 300,000 times, and over ten times lower in 2.", "DFT refines only the potential's lowest saddle for a stage, unless that fails. "], "molecules": {"TaH2(CH3O)3": {"spin": "singlet", "reacting_bonds": ["Ta–O 1.88 Å, order 1.15"], "charges_e": ["Ta +0.70"], "dipole_D": 1.47, "symmetry_number": 1}, "SiH4": {"spin": "singlet", "reacting_bonds": ["Si–H 1.48 Å, order 0.96"], "charges_e": ["Si +0.29"], "dipole_D": 0.0, "symmetry_number": 12}, "TaH3(CH3O)2": {"spin": "singlet", "reacting_bonds": ["Ta–H 1.77 Å, order 0.97"], "charges_e": ["Ta +0.59"], "dipole_D": 4.56, "symmetry_number": 2}, "SiH3OCH3": {"spin": "singlet", "reacting_bonds": ["Si–O 1.65 Å, order 1.13"], "charges_e": ["Si +0.38"], "dipole_D": 1.22, "symmetry_number": 1}}, "reaction_enthalpy_at_298_K_kJ_mol": {"ωB97M-V": 55.2, "PW6B95-D3(BJ)": 63.0, "PBE0-D3(BJ)": 62.5, "r²SCAN-D4": 73.9, "CCSD(T)": 59.5, "range": "18.7 kJ/mol, 30% of their mean size", "signs": "agree"}, "of_which_zero_point_kJ_mol": 0.4, "reaction_entropy_at_298_K_J_mol_K": 32.5, "ωB97M-V_reaction_free_energy_at_1_bar_kJ_mol": {"100 °C": 43.0, "200 °C": 39.8, "300 °C": 36.6, "400 °C": 33.4}, "paths": [{"whole_spin": "singlet", "tries": 208, "path": "The lowest found, which DFT didn't confirm whole, so it has no rate. A lower one may exist.", "stages": [{"no_saddle_in_DFT": "The potential has one between the reactants' complex and the products' complex. DFT converged one from it, but its descents didn't reach those minima.", "electronic_energy_of_the_potentials_saddle_over_the_free_reactants_kJ_mol": {"ωB97M-V": 9.4, "PW6B95-D3(BJ)": 2.4, "PBE0-D3(BJ)": 6.0, "r²SCAN-D4": 12.6, "range": "10.2 kJ/mol, of values near zero", "signs": "agree"}}], "lowest_complexes_found": [{"what": "the products' complex", "enthalpy_over_the_free_reactants_at_298_K_kJ_mol": {"ωB97M-V": 8.4, "PW6B95-D3(BJ)": 18.4, "PBE0-D3(BJ)": 17.3, "r²SCAN-D4": 25.5, "range": "17.1 kJ/mol, 98% of their mean size", "signs": "agree"}, "entropy_at_298_K_J_mol_K": -146.2, "parting": ["Ta–O 2.29 Å, order 0.24", "Si–H 2.39 Å, order 0.11"], "forming": ["Ta–H 1.79 Å, order 0.87", "Si–O 1.69 Å, order 0.90"], "charge_on_the_first_reactants_atoms_e": -0.03}]}], "run_times": ["search over shapes, conformers and spins, with the learned potential OrbMol-v2, 4 runs (5 to 18 atoms): 13 to 61 s each on 4 vCPUs (AMD EPYC, Intel Xeon).", "ωB97X-D3(BJ) relaxations and vibrations, and single points in four functionals, in PySCF, 4 runs (14 to 18 atoms): 307 to 1,922 s each on 8 vCPUs (AMD EPYC, Intel Xeon).", "search for forms with the ligands in other places, with the learned potential OrbMol-v2, 2 runs (14 to 18 atoms): 40 to 74 s each on 4 vCPUs (AMD EPYC).", "ωB97X-D3(BJ) relaxations and vibrations, and single points in four functionals, in PySCF, 2 runs (5 to 9 atoms): 24 to 119 s each on 4 vCPUs (AMD EPYC, Intel Xeon).", "search for a reaction's path, with the learned potential OrbMol-v2, 2 runs (23 atoms): 1,234 to 1,268 s each on 16 vCPUs (AMD EPYC).", "ωB97X-D3(BJ) saddle search and vibrations, and single points in four functionals, in PySCF (23 atoms): 15,683 s on 8 vCPUs (AMD EPYC).", "ωB97X-D3(BJ) relaxation of a complex, its vibrations, and single points in four functionals, in PySCF (23 atoms): 2,944 s on 8 vCPUs (AMD EPYC).", "CCSD(T) in a triple-zeta basis, and MP2 in that and a quadruple-zeta one, in PySCF (18 atoms): 2,556 s on 32 vCPUs (AMD EPYC).", "CCSD(T) in a triple-zeta basis, and MP2 in that and a quadruple-zeta one, in PySCF, 2 runs (5 to 9 atoms): 38 to 110 s each on 4 vCPUs (AMD EPYC, Intel Xeon).", "CCSD(T) in a triple-zeta basis, and MP2 in that and a quadruple-zeta one, in PySCF (14 atoms): 918 s on 16 vCPUs (AMD EPYC)."]}